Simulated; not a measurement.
{"material": "Fd-3m PrMg₂(110) on F-43m CdSe(110)", "family": "metals on semiconductors and insulators", "design": {"substrate": "CdSe F-43m", "film": "PrMg2", "fit": 1}, "method": "One abrupt interface between two stoichiometric slabs in vacuum, at 0 K, with the film strained to the substrate. Indices are on the axes of each space group's standard setting. Each crystal was relaxed beforehand in r²SCAN+rVV10 in VASP. The learned potential PET-MAD ranked its faces and endings, and with D3 chose the arrangement, and but for magnetic metals and some other magnets set the film's thinning and inner displacements and each slab's far face, which DFT holds as they are. r²SCAN+rVV10 in our DFT code (PAW, 480 eV, dipole correction) relaxed up to 6 Å on each side of the interface, and the same atoms of each slab alone, for up to three pairs of endings. The values are those of the pair with the highest work of separation less the cost of its two cuts, which is the potential's less what the bare slabs gain in DFT. Band edges are those of the unstrained bulk crystals in HSE06, plus any spin–orbit shift from r²SCAN in VASP, lined up by the atoms' potentials in each slab's middle, and followed to the interface along any field there.", "check_against_measurements": {"summary": "The barriers were compared with published measurements on 249 pairs, whatever face was measured and with a pair's two barriers related by its measured gap, and were 0.45 eV off for electrons and 0.53 for holes (root mean square), with the largest misses on wide gaps. Their differences between two substrates under one metal beat predicting none, though for electrons only narrowly without the gaps of over 5 eV, but those between two metals on one substrate didn't: they were 0.44 eV off against 0.38, though 70% of those measured at 0.2 eV or more had the right sign. The works were compared with those of 62 pairs, mostly from liquid drops on ceramics or glass and then raised by 28% (the median by which the solid metals' calculated surface energies exceed their liquids' measured surface tensions), and were 0.76 J/m² too high on average, most of all on nitrides, SiC and diamond, and their differences were worse than predicting none (1.04 against 0.54 J/m²). The dipole is unchecked. Where two metals' barriers were calculated to differ by 0.65 eV or more, the measured difference was typically a third of that, so a ranking of metals is the calculation's, and may not hold in real contacts. The 25 electron barriers that were calculated at 0.6 eV or less, with 1.5 eV or more for holes, were 0.5 eV too low on average. About a fifth of the library was added after this comparison: most of its magnets, ordered alloys and semimetals, every crystal of over 24 atoms, and those with Pr, Nd or a noble gas. Eleven electron barriers with those metals, seven of them Cr's, were then 0.77 eV off, or 0.43 without Cr on BN, which was 2.2 eV too low. Three more were stopped unfinished.", "properties": {"electron barrier": {"bar": "missed, with an error in a change of substrate of 0.63 eV, against a bar of 0.40 and 1.31 for predicting no change", "least_change_taken_as_resolved": "0.65 eV"}, "hole barrier": {"bar": "missed, with an error in a change of substrate of 0.80 eV, against a bar of 0.40 and 1.71 for predicting no change", "least_change_taken_as_resolved": "0.8 eV"}}, "failed": {"a barrier's change between two metals on one substrate": "an error of 0.44 eV, against a bar of 0.40 and 0.38 for predicting no change", "work of separation": "an error in a change of 1.04 J/m², against a bar of 0.45 and 0.54 for predicting no change"}}, "known_limit": "Against measurements of liquid metals on crystals with a gap, this method's works of separation did worse than predicting no change. They are those of ideal, clean faces, and can be many times the measured ones, above all on diamond, SiC and nitrides. Our DFT code often warns that a k-mesh, which is shifted off Γ, lacks the crystal's symmetry. For 107 bulk crystals with that warning, the HSE06 gaps were within 0.1 eV of VASP's. Its effect on the slabs is untested.", "warnings": ["The 4f electrons of Pr are held in the core, as for a trivalent atom, by pslibrary's PAW files with an added f projector that was set by agreement with VASP.", "Nothing tests how far the two crystals would react in time, or whether this interface could be grown. Other faces, endings or oxygen contents can give very different values."], "caution": "Some of these results are doubtful; see the notes after them.", "substrate": {"formula": "CdSe", "space_group": "F-43m", "lattice_lengths_A": [6.111, 6.111, 6.111], "face": "(110)", "cells_in_the_ending": 1, "outer_planes_before_relaxing": "CdSe, CdSe at 2.2 Å", "on_the_relaxed_bare_face": "each element's outermost atom lies at a depth of 0.0 Å for Se and 0.7 Å for Cd", "hse06_gap_eV": 1.39, "r2scan_rvv10_gap_without_spin_orbit_coupling_eV": 1.01, "spin_orbit_coupling_included": true, "bare_ionisation_energy_eV": 6.18, "bare_electron_affinity_eV": 4.79}, "film": {"formula": "PrMg2", "space_group": "Fd-3m", "lattice_lengths_A": [8.689, 8.689, 8.689], "face": "(110)", "cells_in_the_ending": 1, "outer_planes_before_relaxing": "Pr₂Mg₂, Mg₂ at 1.5 Å", "on_the_relaxed_bare_face": "each element's outermost atom lies at a depth of 0.0 Å for Mg and 0.1 Å for Pr", "note": "The lattice lengths are the unstrained crystal's, and the bare levels the strained film's.", "bare_work_function_eV": 3.21}, "fit": "1 cell of PrMg₂(110) on 2 of CdSe(110), with [1-10] along [001], in 52.8 Å² and 68 atoms; the film is strained by −0.5% and −0.5% in the plane and +0.5% along its normal", "values": {"electron_barrier_eV": -0.33, "hole_barrier_eV": 1.72, "work_of_separation_J_per_m2": 1.7, "shortest_distance_across_A": 2.76, "interface_dipole_eV": -1.25}, "standard_errors": {"work_of_separation_J_per_m2": 0.03, "electron_barrier_eV": 0.33, "hole_barrier_eV": 0.33, "interface_dipole_eV": 0.39, "shortest_distance_across_A": 0.09}, "definitions": {"electron_barrier_eV": "The substrate's conduction edge less the Fermi level.", "hole_barrier_eV": "The Fermi level less the substrate's valence edge.", "work_of_separation_J_per_m2": "The energy to part the interface into two relaxed slabs, with the film still strained.", "shortest_distance_across_A": "The shortest distance between an atom of the substrate and one of the film.", "interface_dipole_eV": "How far joining raises the film's levels against the substrate's, from where a common vacuum level puts them.", "standard_errors": "Rough allowances for tied endings, a field in a slab, charge in r²SCAN's bands or a semimetal's gap on the k-mesh. They aren't statistical, and leave out the method's own error."}, "search": ["the learned potential PET-MAD, with D3's dispersion, relaxed 30 placings of 3 pairs of endings, and has a work of separation of 1.72 J/m² for this one", "CdSe ends, before relaxing and in one cell of its face, in CdSe, CdSe at 2.2 Å", "PrMg₂ ends, before relaxing and in one cell of its face, in Pr₂Mg₂, Mg₂ at 1.5 Å", "the potential has no spin, and was given La in place of Pr"], "other_endings": ["in the same DFT with PrMg₂ ending in Mg, Pr₂Mg₂ at 1.5 Å (the cut goes through a plane of Mg₂, and leaves it partly filled, with Mg), which ranks 0.06 J/m² behind: electron barrier −0.36 eV, hole barrier 1.75 eV, dipole −0.85 eV and work of separation 1.64 J/m², with a bare work function of 3.59 eV for PrMg₂ and Mg–Se nearest across (its joined cell's furthest atom, of Cd, moved 0.95 Å; less sure, for charge in r²SCAN's own bands and a negative barrier)", "in the same DFT with PrMg₂ ending in Mg₂, Pr₂Mg₂ at 1.5 Å, which ranks 0.15 J/m² behind: electron barrier −0.37 eV, hole barrier 1.76 eV, dipole −0.77 eV and work of separation 1.54 J/m², with a bare work function of 3.65 eV for PrMg₂ and Mg–Se nearest across (its joined cell's furthest atom, of Cd, moved 1.62 Å; less sure, for charge in r²SCAN's own bands, a negative barrier and a rearranged joined cell)", "another pair of endings ties with the first, in this ranking or in the potential's alone, so its values could have come first"], "bonding": "shortest distance across 2.76 Å (Mg–Se, the film's atom first); contacts within 1.17 times their covalent radii and 0.7 Å of both atoms' shortest: Mg–Se 5.7 per nm² at 2.76–2.88 Å, Mg–Cd 9.5 per nm² at 2.77–3.28 Å, Pr–Se 7.6 per nm² at 2.95–3.30 Å, Pr–Cd 7.6 per nm² at 3.28–3.44 Å", "structure": {"cell_A": [[0.0, 6.111, 0.0], [-8.642, 0.0, 0.0], [0.0, 0.0, 48.0]], "symbols": "Cd Se Cd Se Cd Se Cd Se Cd Se Cd Se Cd Se Cd Se Cd Se Cd Se Cd Se Cd Se Cd Se Cd Se Cd Se Cd Se Cd Se Cd Se Cd Se Cd Se Cd Se Cd Se Mg Mg Pr Pr Mg Mg Mg Mg Pr Pr Mg Mg Mg Mg Pr Pr Mg Mg Mg Mg Pr Pr Mg Mg", "substrate_atoms": 44, "positions_from_the_learned_potential_A": [[-4.32, 0.48, 7.51], [-2.15, 1.69, 6.78], [-2.16, 3.07, 9.0], [-4.32, 4.6, 9.17], [-4.32, 0.04, 11.33], [-2.16, 1.57, 11.24], [-2.16, 3.06, 13.44], [-4.32, 4.58, 13.44], [-4.32, 0.0, 15.6], [-2.16, 1.53, 15.6], [-2.16, 3.06, 17.76], [-4.32, 4.58, 17.76], [-4.32, 0.0, 19.92], [-2.16, 1.53, 19.92], [-2.16, 3.06, 22.08], [-4.32, 4.58, 22.08], [-4.42, 6.04, 24.25], [-2.24, 1.45, 24.18], [-2.28, 3.15, 26.12], [-4.38, 4.68, 26.57], [-3.55, 5.29, 29.14], [-2.15, 1.92, 28.53], [-8.64, 0.48, 7.51], [-6.48, 1.69, 6.78], [-6.48, 3.07, 9.0], [-8.64, 4.6, 9.17], [-8.64, 0.04, 11.33], [-6.48, 1.57, 11.24], [-6.48, 3.06, 13.44], [0.0, 4.58, 13.44], [0.0, 0.0, 15.6], [-6.48, 1.53, 15.6], [-6.48, 3.06, 17.76], [0.0, 4.58, 17.76], [0.0, 0.0, 19.92], [-6.48, 1.53, 19.92], [-6.48, 3.06, 22.08], [0.0, 4.58, 22.08], [-8.59, 0.18, 24.06], [-6.43, 1.63, 24.37], [-6.47, 3.02, 26.64], [-8.62, 4.48, 26.0], [-0.59, 5.56, 28.24], [-6.94, 2.22, 29.26], [-3.23, 5.23, 41.22], [-7.82, 2.18, 41.22], [-0.15, 5.25, 39.73], [-2.26, 2.18, 39.73], [-5.52, 3.71, 39.74], [-5.52, 0.66, 39.75], [-7.71, 2.18, 38.2], [-3.34, 5.24, 38.2], [-4.44, 2.19, 36.67], [-6.6, 5.24, 36.67], [-1.2, 0.66, 36.65], [-1.2, 3.71, 36.66], [-3.39, 5.24, 35.11], [-7.65, 2.18, 35.14], [-0.12, 5.22, 33.55], [-2.24, 2.19, 33.59], [-5.53, 3.72, 33.53], [-5.53, 0.65, 33.51], [-7.67, 2.19, 32.05], [-3.37, 5.23, 32.03], [-4.29, 2.21, 30.56], [-6.65, 5.26, 30.29], [-1.15, 0.62, 30.7], [-1.14, 3.69, 30.44]], "relaxed_positions_A": [[-4.32, 0.48, 7.51], [-2.15, 1.69, 6.78], [-2.16, 3.07, 9.0], [-4.32, 4.6, 9.17], [-4.32, 0.04, 11.33], [-2.16, 1.57, 11.24], [-2.16, 3.06, 13.44], [-4.32, 4.58, 13.44], [-4.32, 0.0, 15.6], [-2.16, 1.53, 15.6], [-2.16, 3.06, 17.76], [-4.32, 4.58, 17.76], [-4.32, 0.0, 19.92], [-2.16, 1.53, 19.92], [-2.16, 3.06, 22.08], [-4.32, 4.58, 22.08], [-4.42, 6.03, 24.28], [-2.24, 1.44, 24.16], [-2.31, 3.14, 26.13], [-4.41, 4.67, 26.55], [-3.65, 5.31, 29.14], [-2.18, 1.81, 28.48], [-8.64, 0.48, 7.51], [-6.48, 1.69, 6.78], [-6.48, 3.07, 9.0], [-8.64, 4.6, 9.17], [-8.64, 0.04, 11.33], [-6.48, 1.57, 11.24], [-6.48, 3.06, 13.44], [0.0, 4.58, 13.44], [0.0, 0.0, 15.6], [-6.48, 1.53, 15.6], [-6.48, 3.06, 17.76], [0.0, 4.58, 17.76], [0.0, 0.0, 19.92], [-6.48, 1.53, 19.92], [-6.48, 3.06, 22.08], [0.0, 4.58, 22.08], [-8.58, 0.16, 24.11], [-6.44, 1.63, 24.36], [-6.5, 3.02, 26.67], [-8.66, 4.47, 26.02], [-0.54, 5.59, 28.29], [-6.98, 2.28, 29.3], [-3.19, 5.23, 41.26], [-7.77, 2.18, 41.26], [-0.1, 5.24, 39.77], [-2.22, 2.17, 39.77], [-5.48, 3.71, 39.78], [-5.48, 0.65, 39.79], [-7.66, 2.18, 38.23], [-3.3, 5.23, 38.24], [-4.4, 2.18, 36.71], [-6.56, 5.23, 36.71], [-1.16, 0.65, 36.69], [-1.16, 3.71, 36.69], [-3.32, 5.24, 35.14], [-7.61, 2.18, 35.15], [-0.08, 5.22, 33.6], [-2.18, 2.19, 33.6], [-5.48, 3.72, 33.57], [-5.47, 0.66, 33.56], [-7.63, 2.21, 32.09], [-3.38, 5.2, 32.04], [-4.28, 2.22, 30.5], [-6.67, 5.29, 30.41], [-1.15, 0.61, 30.74], [-1.14, 3.68, 30.41]], "largest_force_eV_per_A": 0.042}, "notes_on_the_results": {"warnings": ["The Fermi level has reached r²SCAN's own conduction band, whose carriers hold it back, so the barriers are less sure. The edges are read just behind the relaxed atoms.", "A negative barrier's size isn't reliable, since the edges were corrected after the charge had settled, and the k-mesh misses the band's extremum. It means that there is little or no barrier, and that the other is about the gap.", "The crystals have begun to react or mix, and the values include that. These atoms have lost at least half of their shortest bonds to their own crystal, and are bonded to the other: 1 Se of CdSe (from Cd to Mg)."]}, "run_times": ["structure search with the learned potential PET-MAD and D3 (68 atoms): 152 s on 16 vCPUs (AMD EPYC).", "r²SCAN+rVV10 potentials and edges of a bulk crystal in our DFT code (2 atoms): 6 s on 16 vCPUs (Intel Xeon).", "HSE06 band edges of a bulk crystal in our DFT code (2 atoms): 11 s on 16 vCPUs (Intel Xeon).", "r²SCAN+rVV10 relaxation of a slab in our DFT code, 7 runs (24 to 68 atoms): 25 to 294 s each on 16 vCPUs (AMD EPYC).", "r²SCAN+rVV10 single point of a slab in our DFT code, 7 runs (24 to 68 atoms): 20 to 218 s each on 16 vCPUs (AMD EPYC, Intel Xeon)."]}